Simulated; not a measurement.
{"material": "P6₃/mmc Sc₂O₂S(0001) on R-3m Ca₂Pt₃O₈(0001)", "family": "junctions of semiconductors and insulators", "design": {"substrate": "Ca2Pt3O8", "film": "Sc2O2S", "fit": 1}, "method": "One abrupt interface between two stoichiometric slabs in vacuum, at 0 K, with the film strained to the substrate. Indices are on the axes of each space group's standard setting. Each crystal was relaxed beforehand in r²SCAN+rVV10 in VASP. The learned potential PET-MAD ranked its faces and endings, and with D3 chose the arrangement, and but for magnetic metals and some other magnets set the film's thinning and inner displacements and each slab's far face, which DFT holds as they are. r²SCAN+rVV10 in our DFT code (PAW, 480 eV, dipole correction) relaxed up to 6 Å on each side of the interface, and the same atoms of each slab alone, for up to three pairs of endings. The values are those of the pair with the highest work of separation less the cost of its two cuts, which is the potential's less what the bare slabs gain in DFT. Band edges are those of the unstrained bulk crystals in HSE06, plus any spin–orbit shift from r²SCAN in VASP, lined up by the atoms' potentials in each slab's middle, and followed to the interface along any field there.", "check_against_measurements": {"summary": "The valence offsets were compared with published measurements on 103 pairs, whatever face was measured, and the conduction offsets on 40, many of them derived from measured gaps. They were 0.91 and 0.93 eV off (root mean square). Half of the valence offsets were within 0.38 eV, but 19 missed by over 1 eV, and the worst by 3.9 eV. Sorted afterwards, those with a face that is said to be made neutral by a partly filled plane, or with a warning of a field, did no better than predicting no change, and those with a gap of over 6 eV were about 1.2 eV off. The work and the dipole are unchecked. About a fifth of the library was added after this comparison: most of its magnets, ordered alloys and semimetals, every crystal of over 24 atoms, and those with Pr, Nd or a noble gas.", "properties": {"valence offset": {"bar": "missed, with a mean error in a change of 0.92 eV, against a bar of 0.35 and 1.76 for predicting no change", "least_change_taken_as_resolved": "0.95 eV"}, "conduction offset": {"bar": "missed, with a mean error in a change of 0.70 eV, against a bar of 0.35 and 1.42 for predicting no change", "least_change_taken_as_resolved": "0.95 eV"}}}, "known_limit": "Our DFT code often warns that a k-mesh, which is shifted off Γ, lacks the crystal's symmetry. For 107 bulk crystals with that warning, the HSE06 gaps were within 0.1 eV of VASP's. Its effect on the slabs is untested.", "warnings": ["Nothing tests whether the two crystals would react, or whether this interface could be grown. Other faces, endings or oxygen contents can give very different values."], "substrate": {"formula": "Ca2Pt3O8", "space_group": "R-3m", "lattice_lengths_A": [6.228, 6.228, 15.309], "face": "(0001)", "cells_in_the_ending": 1, "outer_planes_before_relaxing": "Ca, O₄ at 1.2 Å, Pt₃ at 2.2 Å", "hse06_gap_eV": 2.96, "r2scan_rvv10_gap_without_spin_orbit_coupling_eV": 1.42, "spin_orbit_coupling_included": true, "bare_ionisation_energy_eV": 4.19, "bare_electron_affinity_eV": 1.23}, "film": {"formula": "Sc2O2S", "space_group": "P6_3/mmc", "lattice_lengths_A": [3.527, 3.527, 12.538], "face": "(0001)", "cells_in_the_ending": 1, "outer_planes_before_relaxing": "O, Sc at 0.5 Å, S at 2.3 Å", "note": "The lattice lengths are the unstrained crystal's, and the bare levels the strained film's.", "hse06_gap_eV": 3.24, "r2scan_rvv10_gap_without_spin_orbit_coupling_eV": 2.39, "spin_orbit_coupling_included": false, "bare_ionisation_energy_eV": 5.93, "bare_electron_affinity_eV": 2.68}, "fit": "3 cells of Sc₂O₂S(0001) on 1 of Ca₂Pt₃O₈(0001), with [01-10] along [1-210], in 33.6 Å² and 110 atoms; the film is strained by +1.9% and +1.9% in the plane and −1.2% along its normal", "values": {"valence_offset_eV": -0.76, "conduction_offset_eV": -0.48, "work_of_separation_J_per_m2": 0.51, "shortest_distance_across_A": 2.37, "interface_dipole_eV": 0.97, "alignment": "staggered (type II), with the lower conduction edge in Sc₂O₂S and the higher valence edge in Ca₂Pt₃O₈"}, "standard_errors": {}, "definitions": {"valence_offset_eV": "The film's valence edge less the substrate's.", "conduction_offset_eV": "The film's conduction edge less the substrate's.", "work_of_separation_J_per_m2": "The energy to part the interface into two relaxed slabs, with the film still strained.", "shortest_distance_across_A": "The shortest distance between an atom of the substrate and one of the film.", "interface_dipole_eV": "How far joining raises the film's levels against the substrate's, from where a common vacuum level puts them."}, "search": ["the learned potential PET-MAD, with D3's dispersion, relaxed 32 placings, and has a work of separation of 0.65 J/m² for this one", "Ca₂Pt₃O₈ ends, before relaxing and in one cell of its face, in Ca, O₄ at 1.2 Å, Pt₃ at 2.2 Å", "Sc₂O₂S ends, before relaxing and in one cell of its face, in O, Sc at 0.5 Å, S at 2.3 Å"], "other_endings": [], "bonding": "shortest distance across 2.37 Å (O–Ca, the film's atom first); contacts within 1.17 times their covalent radii and 0.7 Å of both atoms' shortest: O–Ca 3.0 per nm² at 2.37 Å", "structure": {"cell_A": [[6.228, 0.0, 0.0], [-3.114, 5.393, 0.0], [0.0, 0.0, 57.6]], "symbols": "Ca O O O O Pt Pt Pt O O O O Ca Ca O O O O Pt Pt Pt O O O O Ca Ca O O O O Pt Pt Pt O O O O Ca Ca O O O O Pt Pt Pt O O O O Ca Ca O O O O Pt Pt Pt O O O O Ca O Sc S Sc O O Sc S Sc O O Sc S Sc O O Sc S Sc O O Sc S Sc O O Sc S Sc O O Sc S Sc O O Sc S Sc O O Sc S Sc O", "substrate_atoms": 65, "positions_from_the_learned_potential_A": [[6.22, 0.0, 7.21], [1.75, 1.01, 7.85], [4.47, 1.02, 7.85], [3.11, 3.38, 7.85], [0.0, 3.6, 7.93], [1.56, 2.7, 8.92], [3.11, 0.01, 8.92], [4.66, 2.7, 8.92], [3.11, 1.8, 9.9], [1.4, 4.41, 9.99], [-1.4, 4.41, 9.99], [-0.0, 1.98, 9.99], [0.0, 0.0, 11.18], [-0.0, 3.6, 11.78], [1.72, 4.59, 12.93], [-1.72, 4.59, 12.93], [0.0, 1.61, 12.93], [3.11, 1.8, 13.06], [4.67, 0.9, 14.02], [3.11, 3.6, 14.02], [1.56, 0.9, 14.02], [0.0, 0.0, 14.98], [4.51, 2.6, 15.11], [1.72, 2.6, 15.11], [3.11, 0.19, 15.11], [0.0, 3.6, 16.25], [3.11, 1.8, 16.9], [-1.39, 2.79, 18.03], [1.39, 2.79, 18.03], [0.0, 5.21, 18.03], [3.11, 5.39, 18.16], [-1.56, 4.49, 19.12], [0.0, 1.8, 19.12], [1.56, 4.49, 19.12], [0.0, 3.6, 20.09], [1.39, 0.8, 20.22], [4.83, 0.8, 20.22], [3.11, 3.78, 20.22], [3.11, 1.8, 21.35], [0.0, 0.0, 22.0], [1.72, 0.99, 23.14], [4.51, 0.99, 23.14], [3.11, 3.41, 23.14], [-0.0, 3.6, 23.26], [1.56, 2.7, 24.23], [3.11, 0.0, 24.23], [-1.56, 2.7, 24.23], [3.11, 1.8, 25.19], [1.39, 4.4, 25.32], [-1.39, 4.4, 25.32], [-0.0, 1.99, 25.32], [3.11, 5.39, 26.48], [-0.01, 3.6, 27.08], [1.7, 4.6, 28.25], [-1.71, 4.58, 28.27], [-0.03, 1.62, 28.24], [3.1, 1.81, 28.34], [4.64, 0.92, 29.34], [3.09, 3.6, 29.34], [1.54, 0.92, 29.32], [6.21, 0.01, 30.32], [4.43, 2.58, 30.42], [1.7, 2.62, 30.36], [3.08, 0.28, 30.41], [-0.05, 3.64, 31.02], [2.68, 2.19, 50.39], [1.64, 3.98, 49.84], [3.71, 3.98, 48.07], [1.64, 3.98, 46.3], [2.68, 2.19, 45.8], [1.64, 3.99, 44.19], [2.68, 2.19, 43.68], [3.72, 3.98, 41.9], [2.68, 2.19, 40.12], [1.64, 3.99, 39.62], [2.68, 2.19, 38.0], [1.64, 3.98, 37.52], [3.75, 3.99, 35.71], [1.69, 3.99, 34.03], [2.65, 2.2, 33.46], [-0.44, 3.99, 50.39], [1.64, 0.39, 49.84], [3.71, 0.39, 48.07], [1.64, 0.39, 46.3], [-0.44, 3.98, 45.8], [1.64, 0.39, 44.19], [-0.43, 3.99, 43.68], [3.72, 0.39, 41.9], [-0.43, 3.99, 40.12], [1.64, 0.39, 39.62], [-0.43, 3.99, 38.0], [1.64, 0.39, 37.51], [3.7, 0.38, 35.71], [1.62, 0.45, 33.92], [-0.38, 3.94, 33.32], [5.79, 0.39, 50.39], [4.75, 2.19, 49.84], [0.6, 2.19, 48.07], [4.75, 2.19, 46.3], [5.79, 0.39, 45.8], [4.76, 2.19, 44.19], [5.79, 0.39, 43.68], [0.61, 2.19, 41.9], [5.8, 0.39, 40.12], [4.76, 2.19, 39.62], [5.79, 0.39, 38.0], [4.76, 2.19, 37.51], [0.59, 2.19, 35.73], [4.71, 2.15, 33.95], [5.79, 0.41, 33.42]], "relaxed_positions_A": [[6.22, 0.0, 7.21], [1.75, 1.01, 7.85], [4.47, 1.02, 7.85], [3.11, 3.38, 7.85], [0.0, 3.6, 7.93], [1.56, 2.7, 8.92], [3.11, 0.01, 8.92], [4.66, 2.7, 8.92], [3.11, 1.8, 9.9], [1.4, 4.41, 9.99], [-1.4, 4.41, 9.99], [-0.0, 1.98, 9.99], [0.0, 0.0, 11.18], [-0.0, 3.6, 11.78], [1.72, 4.59, 12.93], [-1.72, 4.59, 12.93], [0.0, 1.61, 12.93], [3.11, 1.8, 13.06], [4.67, 0.9, 14.02], [3.11, 3.6, 14.02], [1.56, 0.9, 14.02], [0.0, 0.0, 14.98], [4.51, 2.6, 15.11], [1.72, 2.6, 15.11], [3.11, 0.19, 15.11], [0.0, 3.6, 16.25], [3.11, 1.8, 16.9], [-1.39, 2.79, 18.03], [1.39, 2.79, 18.03], [0.0, 5.21, 18.03], [3.11, 5.39, 18.16], [-1.56, 4.49, 19.12], [0.0, 1.8, 19.12], [1.56, 4.49, 19.12], [0.0, 3.6, 20.09], [1.39, 0.8, 20.22], [4.83, 0.8, 20.22], [3.11, 3.78, 20.22], [3.11, 1.8, 21.35], [0.0, 0.0, 22.0], [1.72, 0.99, 23.14], [4.51, 0.99, 23.14], [3.11, 3.41, 23.14], [0.0, 3.6, 23.26], [1.56, 2.7, 24.23], [3.11, 0.0, 24.23], [-1.56, 2.7, 24.23], [3.11, 1.8, 25.19], [1.39, 4.4, 25.32], [-1.39, 4.4, 25.32], [0.0, 1.99, 25.32], [3.11, 5.4, 26.48], [-0.01, 3.61, 27.07], [1.68, 4.62, 28.24], [-1.71, 4.59, 28.28], [-0.05, 1.64, 28.24], [3.07, 1.83, 28.36], [4.62, 0.93, 29.34], [3.07, 3.62, 29.34], [1.52, 0.94, 29.33], [6.19, 0.03, 30.29], [4.39, 2.58, 30.44], [1.68, 2.64, 30.37], [3.06, 0.31, 30.42], [-0.09, 3.66, 30.92], [2.71, 2.15, 50.3], [1.67, 3.94, 49.75], [3.75, 3.94, 47.98], [1.68, 3.94, 46.21], [2.71, 2.14, 45.71], [1.68, 3.94, 44.1], [2.72, 2.15, 43.59], [3.75, 3.94, 41.81], [2.72, 2.15, 40.03], [1.68, 3.94, 39.53], [2.72, 2.15, 37.92], [1.68, 3.94, 37.42], [3.78, 3.95, 35.64], [1.74, 3.93, 33.92], [2.7, 2.15, 33.41], [-0.4, 3.95, 50.3], [1.67, 0.35, 49.75], [3.75, 0.35, 47.98], [1.68, 0.35, 46.21], [-0.4, 3.94, 45.71], [1.68, 0.35, 44.1], [-0.4, 3.94, 43.59], [3.75, 0.35, 41.81], [-0.4, 3.94, 40.03], [1.68, 0.35, 39.53], [-0.4, 3.94, 37.92], [1.68, 0.35, 37.42], [3.75, 0.33, 35.64], [1.67, 0.38, 33.84], [-0.36, 3.9, 33.25], [5.83, 0.35, 50.3], [4.79, 2.15, 49.75], [0.64, 2.14, 47.98], [4.79, 2.14, 46.21], [5.83, 0.35, 45.71], [4.79, 2.15, 44.1], [5.83, 0.35, 43.59], [0.64, 2.14, 41.81], [5.83, 0.35, 40.03], [4.79, 2.15, 39.53], [5.83, 0.34, 37.92], [4.8, 2.14, 37.42], [0.63, 2.14, 35.65], [4.76, 2.1, 33.84], [5.84, 0.35, 33.36]], "largest_force_eV_per_A": 0.052}, "run_times": ["structure search with the learned potential PET-MAD and D3 (110 atoms): 205 s on 16 vCPUs (AMD EPYC).", "r²SCAN+rVV10 potentials and edges of a bulk crystal in our DFT code, 2 runs (10 to 13 atoms): 7 to 8 s each on 16 vCPUs (Intel Xeon).", "HSE06 band edges of a bulk crystal in our DFT code, 2 runs (10 to 13 atoms): 10 s each on 16 vCPUs (AMD EPYC).", "r²SCAN+rVV10 relaxation of a slab in our DFT code, 3 runs (45 to 110 atoms): 24 to 848 s each on 16 vCPUs (AMD EPYC, Intel Xeon).", "r²SCAN+rVV10 single point of a slab in our DFT code, 3 runs (45 to 110 atoms): 16 to 111 s each on 16 vCPUs (AMD EPYC, Intel Xeon)."]}